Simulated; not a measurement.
{"film": "amorphous In₂O₃", "defect": "one Cl in place of an O", "series": "Cl atoms in place of O in amorphous In₂O₃, from site to site", "method": "Plane-wave PAW DFT in our DFT code, at the one k-point (¼, ¼, ¼) and at the film's own fixed lattice. r²SCAN found the structures, with the middle of a smooth cutoff at 330 eV in the searches and then at 540 eV. HSE06, DD-PBE0 and HISS are single points at those structures, at 510 eV. DD-PBE0 has 1/ε∞ = 0.243 of exact exchange, by the film's calculated ε∞, and HISS is a double range-separated hybrid. An even number of electrons was relaxed without spin, and then tested for a lower magnetic state in r²SCAN, but not in the hybrids. \"HSE06, relaxed\" is no single point, but has each structure converged again in HSE06. At each charge DFT relaxed starting structures about the site. Where a first round of those gave a form of the wanted sort, with an even number of electrons, a learned potential proposed more. The lowest form of that sort was taken, which needn't be the lowest in the cell. Where hops were searched, it then settled, step by step, into any lower minimum that it reaches with its charge kept, either over less than 0.2 eV or, if that minimum is no hop away, by a way no higher than its lowest hop. The film wasn't annealed about it. At +1 it's the ion Cl⁻ at the chosen O's site, or within 2.5 Å of it. At −1, r²SCAN searched for a form that traps two further electrons on metals, of which one lies within 4.2 Å of that site or of the ion. Where there is none, or the level (+1/−1) lies over the conduction edge, it's a shallow donor as far as this search shows, and any such trap is at most metastable. Its starts had the ion at or beside its site, so that form and level are for an ion that has had no time to diffuse away. Parting into a neutral vacancy and a distant ion is often lower, and is estimated apart, where both were calculated. That adds the vacancy's formation energy to that of the added ion that is its cell's lowest in r²SCAN, with no interaction or barrier. Charge 0 wasn't searched, since all three traps of one electron that we tested gave it to the band in a larger cell. A hop moves the defect by over 1.5 Å, or changes which anions are bonded to each other. It keeps its charge all the way, and in r²SCAN has a barrier back of at least 0.15 eV. Ways on which the charge leaves for a band weren't aimed at, and don't count. A move of under 2.5 Å counts only if the ion both loses a metal and gains one. Changing places with an O was hardly searched. A hop may only cross the void that it's in, and leaving that can take several times as much, so the lowest doesn't show how mobile it is. Its hops were aimed at places between the film's atoms. Most leave its own site vacant, though an O may move in. Those by way of a second vacancy, which may be far lower, weren't searched. A hop's barrier is r²SCAN's highest saddle over the start, with no zero-point energy or correction for images. Where it has several, those within 0.1 eV of that one were tested too, and some lower ones, as where its prefactor is large. Its rate adds the waiting time over any of them that lengthens the wait by a quarter or more in some method. An untested one may still be the slowest. A rate is along that one way, and counts no time in any minimum but the start. A hop's end may fall further. A single hop may be undone, so these aren't the activation energies of diffusion. Climbing-image nudged elastic bands (NEBs) ran towards the likeliest neighbouring minima. A saddle was sought at each hump, and any that converged was relaxed down both sides, until saddles, or NEBs with no hump, joined the two ends, or a few rounds had run. The lowest hops found are given, with each sort of end in turn. Rates are from harmonic transition-state theory with quantum modes and no thermal expansion, times Skodje and Truhlar's tunnelling factor for a parabolic barrier. A prefactor is one saddle's rate divided by exp(−barrier/kT), so it includes the zero-point energy, which the barrier leaves out. Every method's rate has r²SCAN's prefactor, in which any other mode within 15 cm⁻¹ of zero counts as 15. The modes are the whole cell's, at the lower cutoff. Structures and charges are r²SCAN's. A way that was still unjoined after a few rounds of NEBs was dropped, unless those put it under every joined hop, in which case more were run. In, Ga and Zn count as bonded to O, F or N within 2.65, 2.35 and 2.5 Å, and to Cl within 0.35 more. Two anions are bonded within 2.1 Å, or 2.3 with Cl. A metal's count of O leaves out an added O₂. Its bond to O is broken or made if it passes that length by 0.15 Å on both sides.", "film's_making": "The film is modelled by 7 cubic, periodic and stoichiometric cells of 180 atoms, with no surface and no hydrogen of their own. A learned potential cooled each from a melt, at 30 K/ps from 1,900 to 700 K, at no pressure. Most compositions were cooled more slowly, but those like this one then tend to crystallise. 5 more of this film's cells were dropped for beginning to crystallise. r²SCAN relaxed the cells to zero pressure, though a cube keeps a shear stress of about 1 GPa, and aged them: it put a vacancy (neutral, and +2) or a proton at each O, or a hydride beside each metal atom, relaxed, undid that and relaxed again, and kept any form that was over 0.04 eV lower with no O–O or metal–metal bond. A wider search can still find lower ones. A sputtered or ALD film isn't made so, and its structure may differ.", "known_errors": "At 14 sites of seven such defects in two compositions, r²SCAN's search was repeated with about twice the starts and paths. Two, of F and Cl in an O's place, found lower starts and hadn't ended. Of the others' 14 lowest barriers, eight stayed within 0.05 eV, and six fell, by 3 to 23%, so a lower hop is often missed. Converged again in cells four times as large, in r²SCAN at the lower cutoff, 13 barriers moved by 0.06 eV (root mean square; 4% of their mean), and one of them by about 20%. Another, which moves 26 atoms, didn't converge there. At the same structures, 94 r²SCAN barriers, none of them O₂'s, differed in VASP by 0.05 eV (root mean square; 4% of their mean), and the oxide ion's by 9%. Against the RPA at the same structures, 131 barriers of F, Cl, N₂ and the oxide ion differed by 8% in r²SCAN, 4% in HSE06, 5% in DD-PBE0 and 14% in HISS (root mean squares, over their mean of 1.3 eV). These defects' prefactors weren't tested, and nor was the harmonic approximation.", "lab_check": "We know of no measured barrier or rate that is surely this defect's, so these values are unchecked.", "cell": {"atoms": "In72 O108", "side_Å": 13.59, "film's_density_g/cm³": 6.77}, "site": "cell 7, site 129 (In4), an O that was chosen at random, apart from its cell's others", "charges": [{"charge": "+1", "start": {"it_is": "a chloride ion", "its_anions": [{"atom": "Cl", "its_metals_(and_how_many_O_each_has)": "In at 2.49 Å (5 O), In at 2.57 Å (5 O), In at 2.64 Å (5 O)", "Bader_charge_e": -0.66}]}, "search": "36 relaxations at neighbouring places, 38 NEBs and 36 saddles, some of which may be the same", "hops": [{"hop": "Cl moves to another place", "its_move_Å": 2.37, "its_metals": {"kept": "In", "lost": "In2", "gained": "In"}, "from_its_site_at_the_start_and_the_end_Å": [0.8, 2.9], "an_O_ends_within_1_Å_of_where_it_was": false, "saddles_on_the_way": 6, "at_the_highest": "a rearrangement on the way", "film's_change": {"furthest_move": "O by 3.18 Å", "move_over_0.5_Å": "10 O, 1 Cl and 6 In", "bonds_broken": "14 In–O", "bonds_made": "15 In–O"}, "saddle": {"its_unstable_mode_moves_most": "In", "its_anions": [{"atom": "Cl", "its_metals_(and_how_many_O_each_has)": "In at 2.55 Å (4 O), In at 2.58 Å (5 O), In at 2.64 Å (5 O)", "Bader_charge_e": -0.65}], "moving_O's_metals": "In at 2.13 Å (5 O), In at 2.21 Å (5 O), In at 2.23 Å (6 O)", "atoms_within_3.5_Å_of_the_moving_O_xyz": "O 0.00 0.00 0.00; In -0.96 -1.56 1.08; In -1.85 0.64 -1.02; In 0.26 1.98 1.00; In 2.12 -1.67 -0.44; O -0.95 2.55 -0.72; O -2.73 -0.73 0.28; O 1.05 -2.45 1.05; O -0.86 1.37 2.65; O 0.84 0.97 -2.96; O 2.09 1.58 2.00", "imaginary_wavenumber_cm⁻¹": 60}, "end": {"it_is": "a chloride ion", "its_anions": [{"atom": "Cl", "its_metals_(and_how_many_O_each_has)": "In at 2.44 Å (4 O), In at 2.68 Å (4 O)", "Bader_charge_e": -0.64}]}, "end_over_the_start_eV": {"r²SCAN": -0.03, "HSE06": 0.15, "DD-PBE0": 0.15, "HISS": 0.2, "HSE06, relaxed": 0.15}, "barrier_eV": {"r²SCAN": 0.91, "HSE06": 1.05, "DD-PBE0": 1.04, "HISS": 1.12, "HSE06, relaxed": 1.06}, "barrier's_range_across_methods": {"eV": 0.21, "percent_of_their_mean": 20}, "zero-point_change_eV": -0.05, "other_saddles_that_slow_it": [{"over_r²SCAN's_highest_eV": {"r²SCAN": -0.05, "HSE06": -0.15, "DD-PBE0": -0.15, "HISS": -0.25}, "imaginary_wavenumber_cm⁻¹": 41, "zero-point_change_eV": -0.01, "prefactor_THz": {"100 °C": 6.3, "250 °C": 6.4, "400 °C": 6.5}}, {"over_r²SCAN's_highest_eV": {"r²SCAN": -0.05, "HSE06": -0.18, "DD-PBE0": -0.17, "HISS": -0.25}, "imaginary_wavenumber_cm⁻¹": 95, "zero-point_change_eV": 0.0, "prefactor_THz": {"100 °C": 0.98, "250 °C": 1.0, "400 °C": 1.0}}, {"over_r²SCAN's_highest_eV": {"r²SCAN": -0.16, "HSE06": -0.27, "DD-PBE0": -0.27, "HISS": -0.33}, "imaginary_wavenumber_cm⁻¹": 68, "zero-point_change_eV": -0.01, "prefactor_THz": {"100 °C": 8.4, "250 °C": 8.6, "400 °C": 8.8}}], "rates": {"100 °C": {"prefactor_THz": 41.0, "log10_of_the_rate_per_second": {"r²SCAN": 0.3, "HSE06": -0.6, "DD-PBE0": -0.6, "HISS": -1.5, "HSE06, relaxed": -0.9}, "range_in_decades": 1.8}, "250 °C": {"prefactor_THz": 36.0, "log10_of_the_rate_per_second": {"r²SCAN": 3.7, "HSE06": 3.2, "DD-PBE0": 3.2, "HISS": 2.7, "HSE06, relaxed": 3.0}, "range_in_decades": 0.9}, "400 °C": {"prefactor_THz": 34.0, "log10_of_the_rate_per_second": {"r²SCAN": 5.5, "HSE06": 5.2, "DD-PBE0": 5.2, "HISS": 5.0, "HSE06, relaxed": 5.1}, "range_in_decades": 0.5}}, "notes": ["Its rates count the other saddles given too, while the barrier and the prefactor beside them are those of r²SCAN's highest alone. A height over it is from single points at both saddles, as the search left them, with spin tested only at a narrow gap. Relaxed HSE06 takes HSE06's.", "Much of the cell rearranges on the way, so its barrier and prefactor may depend strongly on the cell's size."]}], "barriers_of_the_other_hops_that_were_found,_in_r²SCAN_at_the_lower_cutoff_eV": [1.96, 2.37, 2.55, 2.66, 2.75, 2.92], "notes": ["While its hops were searched, it settled 0.11 eV under the first search's lowest form, in r²SCAN, and they start from there.", "r²SCAN's search also met a minimum 1.05 eV under the start, with the defect 3.8 Å away and 47 of the atoms moved by over 0.5 Å. That may be a gain of the film's own."]}], "note_on_the_runs": "A run of rough relaxations has up to four, with the time of all and the steps of the longest.", "run_times": ["rough r²SCAN relaxations of a search, in our DFT code, 10 runs (180 atoms): 342 to 1,836 s each on 4 vCPUs (AMD EPYC, Intel Xeon).", "rough r²SCAN bands, with their saddles and descents, in our DFT code, 38 runs (180 atoms): 197 to 8,708 s each on 4 vCPUs (AMD EPYC, Intel Xeon).", "r²SCAN saddle search and single point, in our DFT code (180 atoms): 688 s on 8 vCPUs (Intel Xeon).", "single points in HSE06, DD-PBE0, HISS, with the search for lower states, in our DFT code, 2 runs (180 atoms): 45 to 46 s each on one H100.", "HSE06 saddle search and single point, in our DFT code (180 atoms): 36 s on one H100.", "r²SCAN relaxation and single point, in our DFT code (180 atoms): 384 s on 8 vCPUs (Intel Xeon).", "HSE06 relaxation and single point, in our DFT code (180 atoms): 41 s on one H100.", "the whole cell's rough r²SCAN force constants, by finite differences, in our DFT code, 5 runs (180 atoms): 232 to 262 s each on one H100.", "single points in r²SCAN, HSE06, DD-PBE0, HISS, with the search for lower states, in our DFT code, 4 runs (180 atoms): 43 to 55 s each on one H100."]}